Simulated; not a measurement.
{"formula": "InNb3(PO4)6", "space_group": "R3", "property": "band gap", "method": {"name": "HSE06, without phonons or spin–orbit coupling, but for the values that name the coupling", "program": "dft", "known_error": "In our tests on 35 oxides of early transition metals to which it gave over 4 eV, HSE06's gap was always wider than the measured one, mostly an edge of absorption, by 1.0 eV on average."}, "notes": ["HSE06's band edges were sought on its k-mesh, at points where the ground state's bands lie at or near their edges, and where its own levels pointed to a narrower gap. So a place that symmetry doesn't fix is usually taken from those bands, and is only rough.", "Coordinates of k are in the reciprocal axes of the conventional cell."], "structure": {"cell": {"a": 8.691, "c": 22.373}, "sites": [["In", "3a", 0, 0, 0.0006], ["Nb", "3a", 0, 0, 0.2186], ["Nb", "3a", 0, 0, 0.5009], ["Nb", "3a", 0, 0, 0.7171], ["P", "9b", 0.0019, 0.7181, 0.1087], ["P", "9b", 0.0557, 0.3834, 0.2763], ["O", "9b", 0.0058, 0.8136, 0.4545], ["O", "9b", 0.0174, 0.1902, 0.2689], ["O", "9b", 0.0531, 0.8432, 0.7647], ["O", "9b", 0.0616, 0.8388, 0.0558], ["O", "9b", 0.1589, 0.481, 0.2199], ["O", "9b", 0.1594, 0.6873, 0.8322], ["O", "9b", 0.1704, 0.4432, 0.6143], ["O", "9b", 0.1803, 0.4631, 0.3308]], "relaxed_in": "r²SCAN", "starting_structure": "a guess, made by putting other elements into another crystal's structure, and relaxing or resizing it with learned potentials"}, "values": {"band_gap_eV": 4.61, "gap_type": "indirect", "valence_top_at": "near k = (0.07, 0.13, 0.33)", "conduction_bottom_at": "zone-boundary point k = (0, 0, 1.5)", "least_direct_gap_eV": 4.64, "least_direct_gap_at": "near k = (0.08, 0.2, 0.42)", "band_gap_with_spin_orbit_eV": 4.59}, "ground_state": {"method": "r²SCAN", "program": "dft", "energy_above_hull_meV_per_atom": 0, "band_gap_eV": 3.52, "magnetic_order": "none"}, "notes_on_the_results": {"notes": ["The gap with spin–orbit coupling is HSE06's, less the 0.02 eV that the coupling takes from the gap in r²SCAN on this structure."]}, "run_times": {"this_property": ["HSE06 single point with band energies (34 atoms, 16 k-points, bands at 4 k-points): 1.7 min on 16 vCPUs (AMD EPYC).", "r²SCAN+SOC single point with band energies (34 atoms, 25 k-points, with a search for the band edges): 14 min on 16 vCPUs (AMD EPYC).", "Together these used 4.2 vCPU-hours.", "Of these, the runs added for a study of the band edges with spin–orbit coupling used 3.8 vCPU-hours."]}}